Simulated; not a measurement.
{"series": "Local modes of an interstitial H paired with another defect, in In₀.₅Ga₀.₅As, with In and Ga in alternate (001) planes (the real alloy is mostly random)", "what_changes": "the partner, with the pair's charge", "about": "These values are gathered from the members' own records, and the series may have further members that aren't given here. A pair of members is compared in the methods that have both. The methods disagree on it if two put it in opposite orders, each by more than any stated margin, and it's otherwise too close to tell if one is within that margin. Signs are counted likewise. A percentage is null where the mean size is within the margin. Agreement between methods doesn't show that they're right.", "quantities": [{"quantity": "the harmonic wavenumber of the highest local vibrational mode of the defect's light atoms and their neighbours, in cm⁻¹", "methods_and_checks": ["Plane-wave PAW DFT in VASP, by finite displacements, in cells of 64 to 224 sites. Each method relaxes the defect itself, on one fixed lattice. A mode counts as local only outside the host's phonon bands, so a defect with none may still vibrate faster than one whose mode lies in a gap between them. Another method's value is for the mode that is highest in r²SCAN, though it may not be that method's own highest. It's r²SCAN's value times their ratio, which may be from a smaller cell or fewer k-points. A small v is a vacancy. For modes of H, r²SCAN passed a check against 43 measured lines, mostly stretches, in Si, Ge, III–V and II–VI compounds and oxides. Taking the anharmonic fundamental where one is given, it was 3.3% off on average and 12% at worst, and its changes between defects in one host were 15% off, with the right sign in all 61 that were over 3%. Ten of those stretches have only a harmonic value, which was 5% too high on average. With the same anharmonic shifts, HSE06 was about 4% off (mostly too high), PBEsol 6% (mostly too low) and RPBE 3%."], "members": [{"member": "v_As–H_i(+2)", "note": "In r²SCAN it lies 254% above the host's phonon bands. The light atom with the largest share is H (100%), which is nearest to In at 2.01 Å and In at 2.01 Å. Its form may be metastable in r²SCAN.", "r²SCAN": 947.0, "HSE06": 936.0, "PBEsol": 951.0, "RPBE": 979.0}, {"member": "v_As–H_i(0)", "note": "In r²SCAN it lies 604% above the host's phonon bands. The light atom with the largest share is H (99%), which is nearest to Ga at 1.56 Å. Its form may be metastable in r²SCAN.", "r²SCAN": 1880.0, "HSE06": 1893.0, "PBEsol": 1766.0, "RPBE": 1806.0}, {"member": "v_Ga–H_i(-2)", "note": "In r²SCAN it lies 713% above the host's phonon bands. The light atom with the largest share is H (99%), which is nearest to As at 1.51 Å.", "r²SCAN": 2174.0, "HSE06": 2172.0, "PBEsol": 2028.0, "RPBE": 2090.0}, {"member": "v_In–H_i(-1)", "note": "In r²SCAN it lies 711% above the host's phonon bands. The light atom with the largest share is H (99%), which is nearest to As at 1.51 Å. A small gap between its levels may soften it.", "r²SCAN": 2168.0, "HSE06": 2187.0, "PBEsol": 1968.0, "RPBE": 2056.0}, {"member": "v_In–H_i(-2)", "note": "In r²SCAN it lies 706% above the host's phonon bands. The light atom with the largest share is H (99%), which is nearest to As at 1.51 Å.", "r²SCAN": 2154.0, "HSE06": 2158.0, "PBEsol": 1992.0, "RPBE": 2061.0}, {"member": "H_i–H_i(0)", "note": "In r²SCAN it lies 1468% above the host's phonon bands. The light atom with the largest share is H (50%), which is nearest to H at 0.75 Å.", "r²SCAN": 4192.0, "HSE06": 4193.0, "PBEsol": 3841.0, "RPBE": 4079.0}, {"member": "Be_Ga–H_i(0)", "note": "In r²SCAN it lies 662% above the host's phonon bands. The light atom with the largest share is H (99%), which is nearest to As at 1.53 Å and Be at 1.90 Å.", "r²SCAN": 2037.0, "HSE06": 2074.0, "PBEsol": 1884.0, "RPBE": 1924.0}, {"member": "C_As–H_i(0)", "note": "In r²SCAN it lies 968% above the host's phonon bands. The light atom with the largest share is H (93%), which is nearest to C at 1.11 Å. Its form may be metastable in r²SCAN.", "r²SCAN": 2855.0, "HSE06": 2918.0, "PBEsol": 2787.0, "RPBE": 2830.0}, {"member": "Si_Ga–H_i(0)", "note": "In r²SCAN it lies 628% above the host's phonon bands. The light atom with the largest share is H (97%), which is nearest to Si at 1.52 Å.", "r²SCAN": 1946.0, "HSE06": 1942.0, "PBEsol": 1822.0, "RPBE": 1887.0}, {"member": "Si_In–H_i(0)", "note": "In r²SCAN it lies 623% above the host's phonon bands. The light atom with the largest share is H (97%), which is nearest to Si at 1.52 Å.", "r²SCAN": 1933.0, "HSE06": 1921.0, "PBEsol": 1798.0, "RPBE": 1861.0}, {"member": "S_As–H_i(0)", "note": "In r²SCAN it lies 536% above the host's phonon bands. The light atom with the largest share is H (99%), which is nearest to Ga at 1.61 Å.", "r²SCAN": 1700.0, "HSE06": 1678.0, "PBEsol": 1595.0, "RPBE": 1600.0}, {"member": "Zn_Ga–H_i(0)", "note": "In r²SCAN it lies 687% above the host's phonon bands. The light atom with the largest share is H (99%), which is nearest to As at 1.52 Å.", "r²SCAN": 2104.0, "HSE06": 2158.0, "PBEsol": 1980.0, "RPBE": 2041.0}, {"member": "Sn_In–H_i(0)", "note": "In r²SCAN it lies 437% above the host's phonon bands. The light atom with the largest share is H (99%), which is nearest to Sn at 1.83 Å.", "r²SCAN": 1436.0, "HSE06": 1422.0, "PBEsol": 1349.0, "RPBE": 1376.0}], "agreement": {"margin": 10.0, "all methods": {"on_each_member's_sign": {"agree": 13, "disagree": 0}, "on_each_pair's_order": {"agree": 74, "disagree": 3, "too_close_to_tell": 1}}, "HSE06 against r²SCAN": {"on_each_member's_sign": {"agree": 13, "disagree": 0}, "on_each_pair's_order": {"agree": 76, "disagree": 0, "too_close_to_tell": 2}, "mean_difference": 9.69, "mean_absolute_difference_as_percent_of_the_mean_size": 0.9, "mean_absolute_difference_in_changes_between_members_as_percent_of_their_mean_size": 3.9}, "PBEsol against r²SCAN": {"on_each_member's_sign": {"agree": 13, "disagree": 0}, "on_each_pair's_order": {"agree": 75, "disagree": 2, "too_close_to_tell": 1}, "mean_difference": -136.0, "mean_absolute_difference_as_percent_of_the_mean_size": 6.4, "mean_absolute_difference_in_changes_between_members_as_percent_of_their_mean_size": 11.1}, "RPBE against r²SCAN": {"on_each_member's_sign": {"agree": 13, "disagree": 0}, "on_each_pair's_order": {"agree": 76, "disagree": 0, "too_close_to_tell": 2}, "mean_difference": -72.0, "mean_absolute_difference_as_percent_of_the_mean_size": 3.6, "mean_absolute_difference_in_changes_between_members_as_percent_of_their_mean_size": 5.7}}}]}